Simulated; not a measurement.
{"subject": "Segregation of Ge to the (10-11)[1-210] symmetric tilt boundary of Ru (hcp)", "series": ["Guests at the (10-11)[1-210] symmetric tilt boundary of Ru (hcp), in which the guest changes", "Ge at the grain boundaries of Ru (hcp), in which the boundary changes", "Ge at the (10-11)[1-210] symmetric tilt boundary of hcp metals, in which the host changes"], "method": "Plane-wave PAW r²SCAN, at a cutoff of 450 eV, with no spin–orbit coupling, zero-point energy or entropy. The periodic cell has 140 sites and one guest for every 0.66 nm² of the boundary, 8.3 Å from its images. Its size is fixed, and its second boundary, whose atoms are held, is 14.4 Å away. The learned potential PET-MAD proposed forms at the boundary from 19 starts. r²SCAN relaxed 4 of those forms, mostly the likeliest to be lowest. The perfect crystal, in a cell of 96 sites, was searched likewise. The starts had the guest both on sites and in holes, and an atom that it replaces goes to the perfect crystal. A guest beside a vacancy wasn't tried, and a large one may lie lower there. Relaxations ran to 0.015 eV/Å, looser than the program's default, on 6 k-points with a Gaussian smearing of 0.25 eV. Each energy is a single point on 29 k-points, at a smearing of 0.15 eV, with a search for lower electronic states, extrapolated to no smearing. In those the program solves a few k-points and interpolates to the rest, which isn't its default, and the search's trials take a coarser mesh. The other cells' meshes are about as dense. The other methods are such single points on r²SCAN's lowest structures, scaled to their own volume of Ru: PBEsol (360 eV, lengths × 0.9954) and RPBE (360 eV, lengths × 1.0116). Neighbours are an element's atoms up to 1.25 times as far as its nearest. A segregation energy is a form's energy less that of the guest's lowest form in the perfect crystal, so a negative one means that the boundary binds it. Whether the guest would dissolve or precipitate isn't tested.", "known_errors": "In our tests on 14 cases in metals, twice the area moved the lowest segregation energy by 0.04 eV on average (6% of the mean size, and at most 0.20 eV), and the change in the work of separation by 0.05 eV on average (5% of the mean size, and at most 0.39 eV). Harder searches on other potentials found a form over 0.05 eV lower, in the bulk or at the boundary, in none of 40 random cases, and on the faces in 1 of 40.", "lab_check": "This sort missed its lab check, of segregation energies in metals. Differences between guests' enthalpies in one metal were off by 0.43 eV, or 139% of their measured size. The median of three of our higher-energy boundaries stood for a polycrystal. Ours is the lowest site's energy at 0 K, while a measurement is made hot, and averages over many sites.", "clean_boundary": {"method": "r²SCAN", "crystal": "hcp", "disorientation_deg": 57.59, "energy_J_m2": 0.591, "excess_volume_A": 0.06, "work_of_separation_J_m2": 5.73, "roomiest_hole_radius_A": 1.89, "roomiest_hole_radius_in_the_bulk_A": 1.89, "repeat_in_coincidence_cells": 1, "found_by": "A search of 1,969 trials on interatomic potentials, ranked by the learned PET-MAD, varied the grains' slide, the boundary's number of atoms and its repeat, at the crystal's composition. r²SCAN relaxed the lowest candidates, and this is the lowest of those that ended soundly, or the simplest that ties with it."}, "in_the_perfect_crystal": [{"form": "in place of Ru", "r²SCAN": {"site_without_the_guest": {"neighbours": "12 Ru at a mean 2.67 Å", "Voronoi_volume_A3": 13.5}, "guest_to_neighbours_A": {"Ru": [2.66, 2.66, 2.66, 2.66, 2.66, 2.66, 2.73, 2.73, 2.73, 2.73, 2.73, 2.73]}, "guest_Voronoi_volume_A3": 13.9, "largest_move_of_the_host_A": 0.03, "guest_Bader_charge_e": 0.19}}], "at_the_boundary": [{"form": "in place of Ru, on the plane (the tightest site)", "such_places_per_nm2": 7.6, "r²SCAN": {"site_without_the_guest": {"neighbours": "11 Ru at a mean 2.61 Å", "Voronoi_volume_A3": 13.0}, "guest_to_neighbours_A": {"Ru": [2.54, 2.54, 2.62, 2.62, 2.62, 2.62, 2.62, 2.67, 2.67, 2.72, 2.72]}, "guest_Voronoi_volume_A3": 13.3, "largest_move_of_the_host_A": 0.08, "guest_Bader_charge_e": 0.17, "segregation_energy_eV": -0.71}}, {"form": "in place of Ru, 2.3 Å from the plane", "such_places_per_nm2": 15.21, "r²SCAN": {"site_without_the_guest": {"neighbours": "12 Ru at a mean 2.69 Å", "Voronoi_volume_A3": 13.7}, "guest_to_neighbours_A": {"Ru": [2.51, 2.62, 2.63, 2.63, 2.69, 2.69, 2.72, 2.72, 2.75, 2.75, 2.98, 2.98]}, "guest_Voronoi_volume_A3": 14.1, "largest_move_of_the_host_A": 0.08, "guest_Bader_charge_e": 0.19, "segregation_energy_eV": -0.19}}, {"form": "in place of Ru, 1.9 Å from the plane", "such_places_per_nm2": 15.21, "r²SCAN": {"site_without_the_guest": {"neighbours": "12 Ru at a mean 2.68 Å", "Voronoi_volume_A3": 13.6}, "guest_to_neighbours_A": {"Ru": [2.56, 2.63, 2.63, 2.69, 2.69, 2.7, 2.73, 2.73, 2.77, 2.77, 2.77, 2.77]}, "guest_Voronoi_volume_A3": 13.9, "largest_move_of_the_host_A": 0.09, "guest_Bader_charge_e": 0.18, "segregation_energy_eV": -0.12}}, {"form": "in place of Ru, on the plane (the roomiest site)", "such_places_per_nm2": 7.6, "r²SCAN": {"site_without_the_guest": {"neighbours": "13 Ru at a mean 2.75 Å", "Voronoi_volume_A3": 14.1}, "guest_to_neighbours_A": {"Ru": [2.61, 2.61, 2.63, 2.74, 2.74, 2.75, 2.76, 2.76, 2.76, 2.93, 2.93, 2.93, 2.94]}, "guest_Voronoi_volume_A3": 14.6, "largest_move_of_the_host_A": 0.05, "guest_Bader_charge_e": 0.18, "segregation_energy_eV": 0.07}}], "lowest_form": {"segregation_energy_eV": {"r²SCAN": -0.71, "PBEsol": -0.71, "RPBE": -0.64}, "agreement": "The methods agree on the sign. In r²SCAN, PBEsol and RPBE the boundary binds the guest. They span 0.07 eV, or 10% of the largest."}, "cohesion": {"method": "The cell is parted at the weakest cut that was found for the clean boundary (others may be as weak) by 13 Å of vacuum, with a dipole correction, and relaxed. The change in the work of separation is the guest's energy on the faces less that in its lowest form at the boundary (Rice and Wang's measure), so a positive one strengthens it and a negative one embrittles it. This is ideal brittle parting, with no plasticity, and it matters only as far as the guest gathers there. r²SCAN relaxed 3 of the potential's forms on the faces.", "lab_check": "This sort passed its lab check, of the sign of a guest's effect on cohesion in metals. Most of those measurements are loose, and the size of the change is unchecked.", "with_the_guest_in_its_lowest_form_on_or_just_under_either_face": {"form": "added, 1.4 Å beyond the outermost plane of a face", "r²SCAN": {"guest_to_neighbours_A": {"Ru": [2.48, 2.49, 2.49, 2.49]}, "largest_move_of_the_host_A": 0.08, "guest_Bader_charge_e": 0.1, "change_in_work_function_eV": -0.01, "segregation_energy_eV": -2.1}, "change_in_work_of_separation_eV_per_guest": {"r²SCAN": -1.39, "PBEsol": -1.34, "RPBE": -1.31}, "at_this_coverage": {"r²SCAN": {"J_m2": -0.34, "percent_of_the_clean_work": -5.9}}, "agreement": "The methods agree on the sign. In r²SCAN, PBEsol and RPBE it lowers the work of separation of the boundary. They span 0.08 eV, or 6% of the largest."}, "with_the_guest_left_where_that_cut_finds_it": {"form": "in place of Ru, in the outermost plane of a face", "r²SCAN": {"site_without_the_guest": {"neighbours": "8 Ru at a mean 2.63 Å"}, "guest_to_neighbours_A": {"Ru": [2.64, 2.66, 2.66, 2.7, 2.7, 2.72, 2.73, 2.73]}, "largest_move_of_the_host_A": 0.05, "guest_Bader_charge_e": 0.01, "change_in_work_function_eV": -0.05, "segregation_energy_eV": -1.98}, "change_in_work_of_separation_eV_per_guest": {"r²SCAN": -1.27, "PBEsol": -1.3, "RPBE": -1.19}, "at_this_coverage": {"r²SCAN": {"J_m2": -0.31, "percent_of_the_clean_work": -5.4}}, "agreement": "The methods agree on the sign. In r²SCAN, PBEsol and RPBE it lowers the work of this parting, which isn't the easiest. They span 0.11 eV, or 8% of the largest."}}, "structure": {"about": "The lowest form at the boundary, relaxed in r²SCAN, in Å, from the guest outwards. The boundary is normal to z.", "cell": [[6.76, -4.863, 0.0], [6.76, 4.863, 0.0], [0.0, 0.0, 28.861]], "atoms": "Ge 0.00 0.00 0.00; Ru 0.00 1.17 2.25; Ru 0.00 1.17 -2.26; Ru -1.38 -1.14 1.91; Ru 1.39 -1.14 1.91; Ru 1.39 -1.14 -1.91; Ru -1.38 -1.14 -1.91; Ru 0.00 -2.62 0.00; Ru -1.32 2.31 0.00; Ru 1.33 2.31 0.00; Ru -2.71 0.06 0.00; Ru 2.72 0.06 0.00; Ru -2.70 -2.55 0.00; Ru 2.70 -2.55 0.00; Ru -2.70 1.15 2.28; Ru -2.70 1.15 -2.29; Ru 2.71 1.15 2.28; Ru 2.71 1.15 -2.29; Ru 0.00 3.72 1.87; Ru 0.00 3.72 -1.87; Ru -1.35 0.03 4.29; Ru 1.35 0.03 4.29; Ru -1.35 0.03 -4.29; Ru 1.35 0.03 -4.29; Ru 0.00 -2.22 3.96; Ru 0.00 -2.23 -3.96; Ru -1.35 -3.71 2.27; Ru -1.35 -3.71 -2.27; Ru 1.36 -3.71 2.27; Ru 1.36 -3.71 -2.27; Ru -4.05 -1.13 -1.90; Ru -4.05 -1.13 1.90; Ru 4.06 -1.13 1.90; Ru 4.06 -1.13 -1.90; Ru -1.35 2.65 3.98; Ru -1.35 2.65 -3.98; Ru 1.36 2.65 3.98; Ru 1.36 2.65 -3.98; Ru -2.69 -2.21 3.96; Ru -2.69 -2.21 -3.96; Ru 2.69 -2.21 3.96; Ru 2.69 -2.21 -3.96; Ru -5.38 0.05 0.00; Ru 5.38 0.05 0.00; Ru -4.05 0.03 4.30; Ru -4.05 0.02 -4.30; Ru 4.06 0.03 4.30; Ru 4.06 0.02 -4.30; Ru 0.00 1.51 6.01; Ru 0.00 1.51 -6.01; Ru 0.00 -1.10 6.36; Ru 0.00 -1.10 -6.36; Ru 0.00 -4.84 4.29; Ru 0.00 -4.84 -4.30; Ru -2.70 1.52 6.02; Ru -2.70 1.52 -6.02; Ru 2.71 1.52 6.02; Ru 2.71 1.52 -6.02; Ru -2.70 -1.11 6.36; Ru -2.70 -1.10 -6.36; Ru 2.71 -1.11 6.36; Ru 2.71 -1.10 -6.36; Ru -1.35 -3.35 6.02; Ru -1.35 -3.35 -6.02; Ru 1.35 -3.35 6.02; Ru 1.35 -3.35 -6.02; Ru -1.35 3.76 6.36; Ru -1.35 3.76 -6.36; Ru 1.36 3.76 6.36; Ru 1.36 3.76 -6.36; Ru -1.35 0.39 8.07; Ru 1.36 0.39 8.07; Ru -1.35 0.39 -8.07; Ru 1.35 0.39 -8.07; Ru -1.35 -2.23 8.41; Ru -1.35 -2.23 -8.41; Ru 1.36 -2.23 8.41; Ru 1.36 -2.23 -8.41; Ru 0.00 2.63 8.41; Ru 0.00 2.63 -8.41; Ru -4.05 0.39 8.06; Ru -4.05 0.39 -8.06; Ru 4.06 0.39 8.06; Ru 4.06 0.39 -8.06; Ru -2.70 2.63 8.41; Ru -2.70 2.63 -8.41; Ru 2.71 2.63 8.41; Ru 2.71 2.63 -8.41; Ru 0.00 -4.47 8.06; Ru 0.00 -4.47 -8.07; Ru 0.00 -0.74 10.13; Ru 0.00 -0.74 -10.13; Ru -2.70 -0.74 10.13; Ru -2.70 -0.74 -10.13; Ru 2.71 -0.74 -10.13; Ru 2.71 -0.74 10.13; Ru -1.35 1.50 10.46; Ru 1.36 1.50 10.46; Ru -1.35 1.50 -10.46; Ru 1.36 1.50 -10.46; Ru 0.00 -3.36 10.45; Ru 0.00 -3.36 -10.45; Ru -4.05 1.50 10.45; Ru -4.05 1.50 -10.45; Ru 4.06 1.50 10.45; Ru 4.06 1.50 -10.45; Ru -5.40 -0.74 10.13; Ru -5.41 -0.74 -10.13; Ru 5.41 -0.74 10.13; Ru 5.41 -0.74 -10.13; Ru -1.35 -1.87 12.15; Ru -1.35 -1.87 -12.15; Ru 1.36 -1.87 12.15; Ru 1.36 -1.87 -12.15; Ru 0.00 2.99 12.15; Ru 0.00 2.99 -12.15; Ru 0.01 0.42 12.55; Ru 0.01 0.42 -12.55; Ru -2.70 0.42 12.55; Ru -2.70 0.42 -12.55; Ru 2.71 0.42 12.55; Ru 2.71 0.42 -12.55; Ru -4.05 -1.87 12.15; Ru -4.05 -1.87 -12.15; Ru 4.06 -1.87 12.15; Ru 4.06 -1.87 -12.15; Ru -5.40 0.42 12.55; Ru -5.40 0.42 -12.55; Ru 5.41 0.42 12.55; Ru 5.41 0.42 -12.55; Ru -1.35 -0.78 14.43; Ru 1.36 -0.78 14.43; Ru -1.35 1.84 14.43; Ru 1.36 1.84 14.43; Ru 0.00 -3.02 14.43; Ru 0.01 4.08 14.43; Ru -4.05 -0.78 14.43; Ru 4.06 -0.78 14.43; Ru -4.05 1.84 14.43; Ru 4.06 1.84 14.43"}, "run_times": ["relaxations with the learned potential PET-MAD, which propose the guest's sites, 3 runs (96 to 140 atoms): 141 to 215 s each on 16 vCPUs (AMD EPYC).", "r²SCAN relaxation, 9 runs (96 to 140 atoms): 79 to 1,013 s each on 8 vCPUs (AMD EPYC, Intel Xeon).", "r²SCAN single point, with a search for lower electronic states, in the DFT code, 2 runs (96 atoms): 659 to 893 s each on 8 vCPUs (AMD EPYC).", "PBEsol stresses of the perfect crystal, for its lattice, in the DFT code (2 atoms): 13 s on 16 vCPUs (AMD EPYC).", "PBEsol single point, with a search for lower electronic states, in the DFT code, 2 runs (96 atoms): 295 to 774 s each on 8 vCPUs (AMD EPYC, Intel Xeon).", "RPBE stresses of the perfect crystal, for its lattice, in the DFT code (2 atoms): 13 s on 16 vCPUs (AMD EPYC).", "RPBE single point, with a search for lower electronic states, in the DFT code, 2 runs (96 atoms): 255 to 1,174 s each on 8 vCPUs (AMD EPYC, Intel Xeon).", "r²SCAN single point, with a search for lower electronic states, in the DFT code, 3 runs (140 to 141 atoms): 46 to 93 s each on one H100.", "r²SCAN single point, with a search for lower electronic states, in the DFT code, 4 runs (140 atoms): 963 to 2,735 s each on 16 vCPUs (AMD EPYC, Intel Xeon).", "PBEsol single point, with a search for lower electronic states, in the DFT code, 3 runs (140 to 141 atoms): 28 to 35 s each on one H100.", "PBEsol single point, with a search for lower electronic states, in the DFT code, 2 runs (140 atoms): 20 to 44 s each on one H200.", "RPBE single point, with a search for lower electronic states, in the DFT code, 3 runs (140 to 141 atoms): 28 to 38 s each on one H100.", "RPBE single point, with a search for lower electronic states, in the DFT code, 2 runs (140 atoms): 31 to 36 s each on one H200.", "r²SCAN relaxation, 5 runs (140 to 141 atoms): 14 to 19 s each on one H100.", "r²SCAN single point, with a search for lower electronic states, in the DFT code (140 atoms): 73 s on one H200."]}